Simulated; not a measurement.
{"series": "Ordered monolayers: R = butyl; bare Co(0001); 3.17 molecules per nm²", "what_changes": "the head", "about": "These values are gathered from the members' own records, and the series may have further members that aren't given here. A pair of members is compared in the methods that have both. The methods disagree on it if two put it in opposite orders, each by more than any stated margin, and it's otherwise too close to tell if one is within that margin. Signs are counted likewise. A percentage is null where the mean size is within the margin. Agreement between methods doesn't show that they're right.", "quantities": [{"quantity": "the energy of the equation, per molecule, in eV", "methods_and_checks": ["Plane-wave PAW DFT in VASP 6.6.1, at 0 K with no vibrations. rev-vdW-DF2 relaxed the structures, and r²SCAN+rVV10, optB88-vdW and BEEF-vdW are single points on those. These calculations missed our marks against measured monolayers, as their changes of work function are off by 69 to 87%, mostly too negative, and their energies are unchecked. A second, harder search of 55 random layers found a packing over 0.1 eV lower for 3 of them, by up to 0.3 eV (16%). It moved their changes of work function, which depend strongly on the packing, by about 0.14 eV (12%) on average, and by up to 1.6 eV."], "members": [{"member": "R–PO(OH)₂ → RPO₃* + H₂", "rev-vdW-DF2": -1.6, "r²SCAN+rVV10": -1.87, "optB88-vdW": -1.83, "BEEF-vdW": -1.03}, {"member": "R–PO(OH)₂ → RPO₃H* + ½ H₂", "rev-vdW-DF2": -1.92, "r²SCAN+rVV10": -2.06, "optB88-vdW": -2.15, "BEEF-vdW": -1.34}, {"member": "R–SO₃H → RSO₃* + ½ H₂", "rev-vdW-DF2": -1.57, "r²SCAN+rVV10": -1.78, "optB88-vdW": -1.8, "BEEF-vdW": -1.07}], "agreement": {"margin": 0.1, "all methods": {"on_each_member's_sign": {"agree": 3, "disagree": 0}, "on_each_pair's_order": {"agree": 2, "disagree": 0, "too_close_to_tell": 1}}, "r²SCAN+rVV10 against rev-vdW-DF2": {"on_each_member's_sign": {"agree": 3, "disagree": 0}, "on_each_pair's_order": {"agree": 2, "disagree": 0, "too_close_to_tell": 1}, "mean_difference": -0.207, "mean_absolute_difference_as_percent_of_the_mean_size": 12.2, "mean_absolute_difference_in_changes_between_members_as_percent_of_their_mean_size": 37.1}, "optB88-vdW against rev-vdW-DF2": {"on_each_member's_sign": {"agree": 3, "disagree": 0}, "on_each_pair's_order": {"agree": 2, "disagree": 0, "too_close_to_tell": 1}, "mean_difference": -0.23, "mean_absolute_difference_as_percent_of_the_mean_size": 13.6, "mean_absolute_difference_in_changes_between_members_as_percent_of_their_mean_size": 0.0}, "BEEF-vdW against rev-vdW-DF2": {"on_each_member's_sign": {"agree": 3, "disagree": 0}, "on_each_pair's_order": {"agree": 2, "disagree": 0, "too_close_to_tell": 1}, "mean_difference": 0.55, "mean_absolute_difference_as_percent_of_the_mean_size": 32.4, "mean_absolute_difference_in_changes_between_members_as_percent_of_their_mean_size": 22.9}}}, {"quantity": "the change of work function, in eV", "methods_and_checks": ["Plane-wave PAW DFT in VASP 6.6.1, at 0 K with no vibrations. rev-vdW-DF2 relaxed the structures, and r²SCAN+rVV10, optB88-vdW and BEEF-vdW are single points on those. These calculations missed our marks against measured monolayers, as their changes of work function are off by 69 to 87%, mostly too negative, and their energies are unchecked. A second, harder search of 55 random layers found a packing over 0.1 eV lower for 3 of them, by up to 0.3 eV (16%). It moved their changes of work function, which depend strongly on the packing, by about 0.14 eV (12%) on average, and by up to 1.6 eV."], "members": [{"member": "R–PO(OH)₂ → RPO₃* + H₂", "rev-vdW-DF2": -1.33, "r²SCAN+rVV10": -1.39, "optB88-vdW": -1.26, "BEEF-vdW": -1.14}, {"member": "R–PO(OH)₂ → RPO₃H* + ½ H₂", "rev-vdW-DF2": -1.96, "r²SCAN+rVV10": -2.0, "optB88-vdW": -1.91, "BEEF-vdW": -1.8}, {"member": "R–SO₃H → RSO₃* + ½ H₂", "rev-vdW-DF2": -2.11, "r²SCAN+rVV10": -2.16, "optB88-vdW": -2.06, "BEEF-vdW": -1.95}], "agreement": {"margin": 0.3, "all methods": {"on_each_member's_sign": {"agree": 3, "disagree": 0}, "on_each_pair's_order": {"agree": 2, "disagree": 0, "too_close_to_tell": 1}}, "r²SCAN+rVV10 against rev-vdW-DF2": {"on_each_member's_sign": {"agree": 3, "disagree": 0}, "on_each_pair's_order": {"agree": 2, "disagree": 0, "too_close_to_tell": 1}, "mean_difference": -0.05, "mean_absolute_difference_as_percent_of_the_mean_size": 2.8, "mean_absolute_difference_in_changes_between_members_as_percent_of_their_mean_size": 2.6}, "optB88-vdW against rev-vdW-DF2": {"on_each_member's_sign": {"agree": 3, "disagree": 0}, "on_each_pair's_order": {"agree": 2, "disagree": 0, "too_close_to_tell": 1}, "mean_difference": 0.0567, "mean_absolute_difference_as_percent_of_the_mean_size": 3.1, "mean_absolute_difference_in_changes_between_members_as_percent_of_their_mean_size": 2.6}, "BEEF-vdW against rev-vdW-DF2": {"on_each_member's_sign": {"agree": 3, "disagree": 0}, "on_each_pair's_order": {"agree": 2, "disagree": 0, "too_close_to_tell": 1}, "mean_difference": 0.17, "mean_absolute_difference_as_percent_of_the_mean_size": 9.4, "mean_absolute_difference_in_changes_between_members_as_percent_of_their_mean_size": 3.8}}}]}